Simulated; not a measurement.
{"material": "F-43m TiPtSn(110) on Pn-3m Cu₂O(110)", "family": "junctions of semiconductors and insulators", "design": {"substrate": "Cu2O", "film": "TiPtSn", "fit": 1}, "method": "One abrupt interface between two stoichiometric slabs in vacuum, at 0 K, with the film strained to the substrate. Indices are on the axes of each space group's standard setting. Each crystal was relaxed beforehand in r²SCAN+rVV10 in VASP. The learned potential PET-MAD ranked its faces and endings, and with D3 chose the arrangement, and but for magnetic metals and some other magnets set the film's thinning and inner displacements and each slab's far face, which DFT holds as they are. r²SCAN+rVV10 in our DFT code (PAW, 480 eV, dipole correction) relaxed up to 6 Å on each side of the interface, and the same atoms of each slab alone, for up to three pairs of endings. The values are those of the pair with the highest work of separation less the cost of its two cuts, which is the potential's less what the bare slabs gain in DFT. Band edges are those of the unstrained bulk crystals in HSE06, plus any spin–orbit shift from r²SCAN in VASP, lined up by the atoms' potentials in each slab's middle, and followed to the interface along any field there.", "check_against_measurements": {"summary": "The valence offsets were compared with published measurements on 103 pairs, whatever face was measured, and the conduction offsets on 40, many of them derived from measured gaps. They were 0.91 and 0.93 eV off (root mean square). Half of the valence offsets were within 0.38 eV, but 19 missed by over 1 eV, and the worst by 3.9 eV. Sorted afterwards, those with a face that is said to be made neutral by a partly filled plane, or with a warning of a field, did no better than predicting no change, and those with a gap of over 6 eV were about 1.2 eV off. The work and the dipole are unchecked. About a fifth of the library was added after this comparison: most of its magnets, ordered alloys and semimetals, every crystal of over 24 atoms, and those with Pr, Nd or a noble gas.", "properties": {"valence offset": {"bar": "missed, with a mean error in a change of 0.92 eV, against a bar of 0.35 and 1.76 for predicting no change", "least_change_taken_as_resolved": "0.95 eV"}, "conduction offset": {"bar": "missed, with a mean error in a change of 0.70 eV, against a bar of 0.35 and 1.42 for predicting no change", "least_change_taken_as_resolved": "0.95 eV"}}}, "known_limit": "Our DFT code often warns that a k-mesh, which is shifted off Γ, lacks the crystal's symmetry. For 107 bulk crystals with that warning, the HSE06 gaps were within 0.1 eV of VASP's. Its effect on the slabs is untested.", "warnings": ["Nothing tests how far the two crystals would react in time, or whether this interface could be grown. Other faces, endings or oxygen contents can give very different values."], "caution": "Some of these results are doubtful; see the notes after them.", "substrate": {"formula": "Cu2O", "space_group": "Pn-3m", "lattice_lengths_A": [4.24, 4.24, 4.24], "face": "(110)", "cells_in_the_ending": 1, "outer_planes_before_relaxing": "Cu, Cu₂O₂ at 1.5 Å, Cu₂ at 3.0 Å (the cut goes through a plane of Cu₂, and leaves it partly filled, with Cu)", "on_the_relaxed_bare_face": "each element's outermost atom lies at a depth of 0.0 Å for Cu and 0.4 Å for O", "hse06_gap_eV": 1.95, "r2scan_rvv10_gap_without_spin_orbit_coupling_eV": 0.79, "spin_orbit_coupling_included": true, "bare_ionisation_energy_eV": 5.28, "bare_electron_affinity_eV": 3.33}, "film": {"formula": "TiPtSn", "space_group": "F-43m", "lattice_lengths_A": [6.178, 6.178, 6.178], "face": "(110)", "cells_in_the_ending": 1, "outer_planes_before_relaxing": "TiPtSn, TiPtSn at 2.2 Å", "on_the_relaxed_bare_face": "each element's outermost atom lies at a depth of 0.0 Å for Sn, 0.5 Å for Pt and 0.5 Å for Ti", "note": "The lattice lengths are the unstrained crystal's, and the bare levels the strained film's.", "hse06_gap_eV": 1.21, "r2scan_rvv10_gap_without_spin_orbit_coupling_eV": 0.99, "spin_orbit_coupling_included": true, "bare_ionisation_energy_eV": 4.88, "bare_electron_affinity_eV": 3.68}, "fit": "1 cell of TiPtSn(110) on 1 of Cu₂O(110), with [1-10] along [001], in 25.4 Å² and 81 atoms; the film is strained by −2.9% and −2.9% in the plane and +2.7% along its normal", "values": {"valence_offset_eV": 0.83, "conduction_offset_eV": 0.08, "work_of_separation_J_per_m2": 2.49, "shortest_distance_across_A": 1.88, "interface_dipole_eV": 0.43, "alignment": "between types I and II, as the two conduction edges are nearly level"}, "standard_errors": {}, "definitions": {"valence_offset_eV": "The film's valence edge less the substrate's.", "conduction_offset_eV": "The film's conduction edge less the substrate's.", "work_of_separation_J_per_m2": "The energy to part the interface into two relaxed slabs, with the film still strained.", "shortest_distance_across_A": "The shortest distance between an atom of the substrate and one of the film.", "interface_dipole_eV": "How far joining raises the film's levels against the substrate's, from where a common vacuum level puts them."}, "search": ["the learned potential PET-MAD, with D3's dispersion, relaxed 32 placings, and has a work of separation of 2.54 J/m² for this one", "Cu₂O ends, before relaxing and in one cell of its face, in Cu, Cu₂O₂ at 1.5 Å, Cu₂ at 3.0 Å (the cut goes through a plane of Cu₂, and leaves it partly filled, with Cu)", "TiPtSn ends, before relaxing and in one cell of its face, in TiPtSn, TiPtSn at 2.2 Å"], "other_endings": [], "bonding": "shortest distance across 1.88 Å (Ti–O, the film's atom first); contacts within 1.17 times their covalent radii and 0.7 Å of both atoms' shortest: Ti–O 3.9 per nm² at 1.88 Å, Ti–Cu 7.9 per nm² at 2.57–2.82 Å, Sn–Cu 19.7 per nm² at 2.62–3.14 Å, Pt–Cu 11.8 per nm² at 2.72–3.09 Å", "structure": {"cell_A": [[4.24, 0.0, 0.0], [0.0, 5.996, 0.0], [0.0, 0.0, 60.48]], "symbols": "Cu Cu Cu O O Cu Cu Cu Cu O O Cu Cu Cu Cu O O Cu Cu Cu Cu O O Cu Cu Cu Cu O O Cu Cu Cu Cu O O Cu Cu Cu Cu O O Cu Cu Cu Cu O O Cu Ti Pt Sn Ti Pt Sn Ti Pt Sn Ti Pt Sn Ti Pt Sn Ti Pt Sn Ti Pt Sn Ti Pt Sn Ti Pt Sn Ti Pt Sn Ti Pt Sn", "substrate_atoms": 48, "positions_from_the_learned_potential_A": [[1.82, 3.0, 6.88], [3.36, 4.6, 7.69], [3.36, 1.41, 7.69], [0.05, 3.0, 7.53], [2.24, 0.0, 7.56], [1.14, 0.0, 9.0], [0.92, 3.0, 9.19], [3.24, 1.52, 10.55], [3.24, 4.49, 10.54], [0.05, 0.01, 10.5], [2.15, 3.0, 10.57], [1.06, 3.0, 12.03], [1.06, 0.0, 12.03], [3.18, 4.5, 13.53], [3.18, 1.5, 13.53], [0.0, 3.0, 13.53], [2.12, 0.0, 13.53], [1.06, 0.0, 15.02], [1.06, 3.0, 15.02], [3.18, 1.5, 16.52], [3.18, 4.5, 16.52], [0.0, 0.0, 16.52], [2.12, 3.0, 16.52], [1.06, 3.0, 18.02], [1.06, 0.0, 18.02], [3.18, 4.5, 19.52], [3.18, 1.5, 19.52], [0.0, 3.0, 19.52], [2.12, 0.0, 19.52], [1.06, 0.0, 21.02], [1.06, 3.0, 21.02], [3.18, 1.5, 22.52], [3.18, 4.5, 22.52], [0.0, 0.0, 22.52], [2.12, 3.0, 22.52], [1.06, 3.0, 24.02], [1.06, 0.0, 24.02], [3.14, 4.5, 25.47], [3.15, 1.49, 25.49], [4.18, 2.99, 25.46], [2.08, 0.0, 25.54], [1.19, 0.1, 27.15], [1.12, 3.04, 26.87], [3.25, 1.52, 28.42], [3.5, 4.54, 28.11], [0.18, 0.06, 28.7], [2.34, 3.1, 28.19], [2.21, 4.01, 30.08], [0.16, 5.93, 53.2], [2.27, 1.39, 53.2], [0.15, 3.06, 53.6], [2.27, 2.79, 51.14], [0.15, 4.28, 51.1], [2.27, 5.81, 51.06], [0.16, 5.78, 48.84], [2.27, 1.29, 48.86], [0.15, 2.84, 48.87], [2.27, 2.79, 46.63], [0.16, 4.28, 46.63], [2.27, 5.84, 46.63], [0.15, 5.78, 44.38], [2.28, 1.29, 44.38], [0.15, 2.84, 44.38], [2.27, 2.79, 42.14], [0.16, 4.28, 42.14], [2.27, 5.84, 42.14], [0.15, 5.78, 39.9], [2.28, 1.29, 39.9], [0.15, 2.84, 39.9], [2.27, 2.79, 37.65], [0.16, 4.28, 37.65], [2.27, 5.84, 37.65], [0.15, 5.77, 35.42], [2.27, 1.28, 35.4], [0.15, 2.81, 35.45], [2.28, 2.79, 33.18], [0.15, 4.28, 33.28], [2.27, 5.8, 33.16], [0.18, 5.8, 30.6], [2.29, 1.25, 31.0], [0.16, 2.91, 31.0]], "relaxed_positions_A": [[1.82, 3.0, 6.88], [3.36, 4.6, 7.69], [3.36, 1.41, 7.69], [0.05, 3.0, 7.53], [2.24, 0.0, 7.56], [1.14, 0.0, 9.0], [0.92, 3.0, 9.19], [3.24, 1.52, 10.55], [3.24, 4.49, 10.54], [0.05, 0.01, 10.5], [2.15, 3.0, 10.57], [1.06, 3.0, 12.03], [1.06, 0.0, 12.03], [3.18, 4.5, 13.53], [3.18, 1.5, 13.53], [0.0, 3.0, 13.53], [2.12, 0.0, 13.53], [1.06, 0.0, 15.02], [1.06, 3.0, 15.02], [3.18, 1.5, 16.52], [3.18, 4.5, 16.52], [0.0, 0.0, 16.52], [2.12, 3.0, 16.52], [1.06, 3.0, 18.02], [1.06, 0.0, 18.02], [3.18, 4.5, 19.52], [3.18, 1.5, 19.52], [0.0, 3.0, 19.52], [2.12, 0.0, 19.52], [1.06, 0.0, 21.02], [1.06, 3.0, 21.02], [3.18, 1.5, 22.52], [3.18, 4.5, 22.52], [0.0, 0.0, 22.52], [2.12, 3.0, 22.52], [1.06, 3.0, 24.02], [1.06, 0.0, 24.02], [3.13, 4.49, 25.52], [3.14, 1.48, 25.51], [4.17, 2.98, 25.45], [2.07, -0.02, 25.54], [1.08, -0.06, 27.08], [1.07, 2.96, 26.89], [3.24, 1.43, 28.42], [3.29, 4.39, 28.47], [0.12, -0.06, 28.64], [2.21, 2.92, 28.26], [2.39, 4.51, 30.92], [0.19, 5.96, 53.21], [2.31, 1.42, 53.21], [0.19, 3.1, 53.62], [2.31, 2.83, 51.15], [0.19, 4.32, 51.11], [2.31, 5.85, 51.07], [0.19, 5.82, 48.85], [2.31, 1.33, 48.87], [0.19, 2.88, 48.88], [2.31, 2.82, 46.64], [0.19, 4.32, 46.64], [2.31, 5.87, 46.64], [0.19, 5.82, 44.4], [2.31, 1.32, 44.4], [0.19, 2.87, 44.4], [2.31, 2.82, 42.15], [0.19, 4.32, 42.15], [2.31, 5.87, 42.15], [0.19, 5.82, 39.91], [2.31, 1.32, 39.91], [0.19, 2.87, 39.91], [2.31, 2.82, 37.66], [0.19, 4.32, 37.66], [2.31, 5.87, 37.66], [0.19, 5.83, 35.43], [2.31, 1.33, 35.44], [0.19, 2.88, 35.43], [2.32, 2.81, 33.17], [0.19, 4.3, 33.23], [2.31, 5.86, 33.23], [0.26, 5.92, 30.52], [2.38, 1.27, 31.0], [0.28, 2.96, 30.85]], "largest_force_eV_per_A": 0.055}, "notes_on_the_results": {"warnings": ["Cu₂O's bare levels, and so the dipole, are those of its partly filled plane, and may be far from a real surface's. So may the line-up, where the crystals hardly bond.", "Alone, the slab of TiPtSn has states deep in its gap, as a face that isn't fully reconstructed does. Its bare levels, the dipole and the work may therefore be far from a real surface's, and so may the line-up where the crystals hardly bond.", "The joined cell has next to no gap in r²SCAN, so the offsets depend on how the states there are filled.", "The joined cell has rearranged, moving an atom of Cu in Cu₂O by 2.2 Å, and another search could end elsewhere.", "The crystals have begun to react or mix, and the values include that. These atoms have lost at least half of their shortest bonds to their own crystal, and are bonded to the other: 1 Cu of Cu₂O (from O to Ti).", "Alone, the slab of Cu₂O has rearranged, moving an atom of Cu by 1.8 Å. Its bare levels are that slab's, and the work is measured against it."]}, "run_times": ["structure search with the learned potential PET-MAD and D3 (81 atoms): 149 s on 16 vCPUs (AMD EPYC).", "r²SCAN+rVV10 potentials and edges of a bulk crystal in our DFT code, 2 runs (3 to 6 atoms): 5 to 6 s each on 16 vCPUs (AMD EPYC).", "HSE06 band edges of a bulk crystal in our DFT code, 2 runs (3 to 6 atoms): 8 to 9 s each on 16 vCPUs (AMD EPYC).", "r²SCAN+rVV10 relaxation of a slab in our DFT code, 3 runs (33 to 81 atoms): 65 to 641 s each on 16 vCPUs (Intel Xeon).", "r²SCAN+rVV10 single point of a slab in our DFT code, 3 runs (33 to 81 atoms): 43 to 206 s each on 16 vCPUs (Intel Xeon)."]}